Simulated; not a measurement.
{"series": "Sn clusters on bare AlN(10-10)", "what_changes": "the number of atoms", "about": "These values are gathered from the members' own records, and the series may have further members that aren't given here. A pair of members is compared in the methods that have both. The methods disagree on it if two put it in opposite orders, each by more than any stated margin, and it's otherwise too close to tell if one is within that margin. Signs are counted likewise. A percentage is null where the mean size is within the margin. Agreement between methods doesn't show that they're right.", "quantities": [{"quantity": "binding of the last atom, against a lone adatom, in eV", "methods_and_checks": ["Slab DFT in our DFT code, on the lowest flat and heaped clusters that a search with learned potentials and DFT found. Each semilocal method relaxed those, and any hybrid's or VASP's values are single points. A positive binding is a gain. One that breaks or much stretches a bond of the slab counts as reacted, and is used only where no other was found, or where most clusters react. A cluster is heaped if an atom sits on top of others, or stands over 1.2 Å above one and clearly further from the slab, so an upright one counts. Any other is called flat, and can be tilted, puckered or even three-dimensional. Either may be a saddle. This method missed our own marks against measurements. In r²SCAN+rVV10, dimers' binding on metals had a median error of 47% (0.09 eV; always guessing the measured median gives 34%), too strong in 6 of 14, with the right sign in 10 of 11 changes over 0.1 eV. Lone atoms' binding, nearly all on metals, had a median error of 26% (0.53 eV; always guessing the measured median gives 15%), too strong in 21 of 26, with the right sign in 48 of 62 changes over 0.1 eV. Whether the flat cluster of six is the lower gave the observed wetting in 50 of 59 pairs, and wrongly said 'wets' in 9 and 'does not wet' in 0, while guessing that metals alone are wetted gets 50. No nitride, silica or passivated face was among these. The search can miss a form's lowest cluster, and the slab, its mesh or a sheet's cell can be too small. A search of twice the effort from another seed, on 25 random pairs whose surface mostly stays intact, ended over 0.1 eV lower for 8 of 129 structures and as much higher for 1 (by at most 1.2 eV, or 11% of that one's binding against free atoms). It found 6 forms that the first hadn't, and missed 3. With a denser mesh (and a metal one layer thicker) or a wider sheet, the binding per atom of 12 clusters of four against free atoms moved by at most 0.09 eV (2%). Heaped less flat moved by at most 0.11 eV (10% of its mean size), but for one case whose new search missed the lowest heap, by 2.0 eV."], "members": [{"member": "2 atoms", "note": "Its own record lists doubts.", "r²SCAN+rVV10": 0.61, "PBEsol": 0.47, "rev-vdW-DF2": 0.47, "HSE06+D3(BJ)": 0.65}, {"member": "3 atoms", "note": "Its own record lists doubts.", "r²SCAN+rVV10": 0.93, "PBEsol": 0.94, "rev-vdW-DF2": 0.89}, {"member": "4 atoms", "note": "Its own record lists doubts.", "r²SCAN+rVV10": 0.92, "PBEsol": 0.87, "rev-vdW-DF2": 0.84}], "agreement": {"margin": 0.05, "all methods": {"on_each_member's_sign": {"agree": 3, "disagree": 0}, "on_each_pair's_order": {"agree": 2, "disagree": 0, "too_close_to_tell": 1}}, "PBEsol against r²SCAN+rVV10": {"on_each_member's_sign": {"agree": 3, "disagree": 0}, "on_each_pair's_order": {"agree": 2, "disagree": 0, "too_close_to_tell": 1}, "mean_difference": -0.06, "mean_absolute_difference_as_percent_of_the_mean_size": 8.1, "mean_absolute_difference_in_changes_between_members_as_percent_of_their_mean_size": 46.9}, "rev-vdW-DF2 against r²SCAN+rVV10": {"on_each_member's_sign": {"agree": 3, "disagree": 0}, "on_each_pair's_order": {"agree": 2, "disagree": 0, "too_close_to_tell": 1}, "mean_difference": -0.0867, "mean_absolute_difference_as_percent_of_the_mean_size": 10.6, "mean_absolute_difference_in_changes_between_members_as_percent_of_their_mean_size": 31.2}}}, {"quantity": "heaped less flat, for the whole cluster (positive if flat is lower), in eV", "methods_and_checks": ["Slab DFT in our DFT code, on the lowest flat and heaped clusters that a search with learned potentials and DFT found. Each semilocal method relaxed those, and any hybrid's or VASP's values are single points. A positive binding is a gain. One that breaks or much stretches a bond of the slab counts as reacted, and is used only where no other was found, or where most clusters react. A cluster is heaped if an atom sits on top of others, or stands over 1.2 Å above one and clearly further from the slab, so an upright one counts. Any other is called flat, and can be tilted, puckered or even three-dimensional. Either may be a saddle. This method missed our own marks against measurements. In r²SCAN+rVV10, dimers' binding on metals had a median error of 47% (0.09 eV; always guessing the measured median gives 34%), too strong in 6 of 14, with the right sign in 10 of 11 changes over 0.1 eV. Lone atoms' binding, nearly all on metals, had a median error of 26% (0.53 eV; always guessing the measured median gives 15%), too strong in 21 of 26, with the right sign in 48 of 62 changes over 0.1 eV. Whether the flat cluster of six is the lower gave the observed wetting in 50 of 59 pairs, and wrongly said 'wets' in 9 and 'does not wet' in 0, while guessing that metals alone are wetted gets 50. No nitride, silica or passivated face was among these. The search can miss a form's lowest cluster, and the slab, its mesh or a sheet's cell can be too small. A search of twice the effort from another seed, on 25 random pairs whose surface mostly stays intact, ended over 0.1 eV lower for 8 of 129 structures and as much higher for 1 (by at most 1.2 eV, or 11% of that one's binding against free atoms). It found 6 forms that the first hadn't, and missed 3. With a denser mesh (and a metal one layer thicker) or a wider sheet, the binding per atom of 12 clusters of four against free atoms moved by at most 0.09 eV (2%). Heaped less flat moved by at most 0.11 eV (10% of its mean size), but for one case whose new search missed the lowest heap, by 2.0 eV."], "members": [{"member": "3 atoms", "note": "Its own record lists doubts.", "r²SCAN+rVV10": 1.25, "PBEsol": 1.21, "rev-vdW-DF2": 1.21}, {"member": "4 atoms", "note": "Its own record lists doubts.", "r²SCAN+rVV10": 1.0, "PBEsol": 0.9, "rev-vdW-DF2": 0.99, "HSE06+D3(BJ)": 1.08}], "agreement": {"margin": 0.05, "all methods": {"on_each_member's_sign": {"agree": 2, "disagree": 0}, "on_each_pair's_order": {"agree": 1, "disagree": 0}}, "PBEsol against r²SCAN+rVV10": {"on_each_member's_sign": {"agree": 2, "disagree": 0}, "on_each_pair's_order": {"agree": 1, "disagree": 0}, "mean_difference": -0.07, "mean_absolute_difference_as_percent_of_the_mean_size": 6.2, "mean_absolute_difference_in_changes_between_members_as_percent_of_their_mean_size": 24.0}, "rev-vdW-DF2 against r²SCAN+rVV10": {"on_each_member's_sign": {"agree": 2, "disagree": 0}, "on_each_pair's_order": {"agree": 1, "disagree": 0}, "mean_difference": -0.025, "mean_absolute_difference_as_percent_of_the_mean_size": 2.2, "mean_absolute_difference_in_changes_between_members_as_percent_of_their_mean_size": 12.0}}}]}